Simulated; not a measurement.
{"material": "amorphous Y₄₃Al₃₅Si₁₂La₁₀ oxide", "family": "silicate, aluminate and oxynitride glasses", "design": {"Al": 35, "Mg": 0, "Sr": 0, "La": 10, "Y": 43, "Sc": 0, "Ta": 0, "Ti": 0, "nitrogen": 0}, "nominal_atomic_percent": {"Y": 16.8, "Al": 13.67, "Si": 4.69, "La": 3.91, "O": 60.94}, "method": "One small cell of this glass, which a learned potential quenched from the melt. r²SCAN in the DFT code relaxed the atoms without spin, in a cell whose volume the potential had set, and HSE06 was run on the result. A gap lies between a cell's highest filled and lowest empty levels at Γ, so tail and defect states count. The formation energy is from the elements' crystals and O₂ and N₂ molecules, with no correction. The quench is many orders of magnitude faster than any real melt's, and the glass has no hydrogen or pores, so a deposited film may be denser or lighter. This composition may crystallise or unmix when it is really melted.", "check_against_measurements": "None of these values has been checked against measurements.", "atoms_in_the_cell": {"Al": 11, "La": 3, "O": 50, "Si": 4, "Y": 14}, "shows_crystalline_order": false, "formation_energy_ev_per_atom": -3.449, "r2scan_gap_ev": 4.478, "hse06_gap_ev": 5.476, "relaxation": {"converged": true, "steps": 13, "energy_change_ev": -0.105, "largest_force_left_ev_per_angstrom": 0.038}, "structure_from_the_learned_potential": {"cubic_cell_side_angstrom": 10.343, "positions_angstrom": {"Al": [[9.865, 8.307, 8.031], [9.772, 7.538, 4.966], [9.751, 3.274, 9.308], [4.61, 3.808, 9.332], [7.005, 8.568, 6.423], [8.942, 7.087, 2.433], [4.333, 9.132, 4.774], [7.018, 3.318, 8.163], [0.072, 1.625, 4.992], [8.703, 4.219, 1.645], [9.404, 4.576, 6.618]], "La": [[5.098, 5.368, 6.553], [5.754, 1.631, 1.16], [0.977, 4.578, 4.051]], "O": [[0.289, 0.591, 6.434], [8.978, 9.471, 9.072], [8.795, 4.437, 10.243], [3.368, 8.763, 0.575], [0.784, 1.09, 3.443], [1.945, 5.946, 0.806], [3.857, 6.748, 8.454], [0.214, 4.085, 7.939], [5.797, 4.569, 4.482], [9.469, 3.197, 5.43], [3.118, 1.419, 1.237], [6.222, 7.442, 7.576], [2.827, 4.16, 9.225], [4.655, 3.862, 0.823], [0.022, 3.746, 2.117], [4.608, 7.097, 2.045], [5.741, 1.425, 3.494], [1.128, 7.959, 5.51], [8.526, 8.15, 3.797], [3.222, 9.324, 3.437], [5.717, 7.833, 10.03], [2.313, 5.619, 6.459], [2.667, 1.12, 8.148], [8.252, 0.057, 1.238], [7.873, 2.746, 2.144], [0.355, 9.748, 0.807], [1.713, 2.578, 5.247], [8.752, 7.828, 0.823], [6.059, 8.749, 4.908], [5.727, 9.549, 1.696], [5.713, 2.287, 9.2], [6.786, 2.386, 6.619], [8.446, 2.322, 8.671], [4.293, 9.394, 8.298], [4.31, 3.385, 7.324], [2.796, 6.312, 4.01], [7.863, 4.771, 7.384], [3.655, 7.898, 5.892], [1.245, 8.625, 8.383], [9.748, 6.69, 8.622], [9.764, 5.863, 5.512], [0.221, 6.919, 3.132], [8.847, 8.386, 6.473], [8.579, 0.926, 4.6], [8.001, 5.645, 2.28], [6.009, 4.783, 8.864], [6.744, 10.087, 7.178], [0.54, 2.275, 10.229], [2.943, 3.661, 3.007], [3.868, 0.32, 5.585]], "Si": [[4.887, 8.342, 1.054], [2.414, 6.92, 5.488], [4.918, 7.94, 8.565], [9.162, 9.344, 0.361]], "Y": [[8.528, 0.834, 7.067], [2.199, 3.602, 0.919], [7.191, 2.821, 4.461], [9.891, 1.493, 1.787], [1.76, 6.249, 8.987], [3.016, 1.358, 3.586], [7.746, 6.214, 9.344], [2.198, 7.657, 2.237], [7.246, 9.892, 3.378], [4.997, 1.086, 7.388], [4.637, 5.057, 2.728], [2.151, 3.084, 7.329], [2.228, 0.095, 10.06], [2.135, 9.775, 6.775]]}}, "structure_relaxed_by_dft": {"cubic_cell_side_angstrom": 10.343, "positions_angstrom": {"Al": [[9.866, 8.316, 8.003], [9.759, 7.527, 4.959], [9.745, 3.298, 9.303], [4.687, 3.867, 9.557], [6.988, 8.58, 6.436], [8.965, 7.072, 2.434], [4.315, 9.119, 4.752], [6.999, 3.332, 8.17], [0.05, 1.603, 4.998], [8.732, 4.223, 1.646], [9.417, 4.599, 6.642]], "La": [[4.994, 5.343, 6.572], [5.822, 1.588, 1.153], [0.956, 4.552, 4.065]], "O": [[0.26, 0.574, 6.451], [8.971, 9.443, 9.073], [8.828, 4.488, 10.252], [3.379, 8.76, 0.586], [0.757, 1.07, 3.433], [1.91, 5.926, 0.749], [3.851, 6.783, 8.468], [0.237, 4.1, 7.951], [5.809, 4.597, 4.509], [9.464, 3.198, 5.462], [3.127, 1.433, 1.218], [6.225, 7.466, 7.598], [2.968, 4.117, 9.212], [4.751, 3.859, 0.971], [0.045, 3.724, 2.106], [4.592, 7.084, 2.062], [5.782, 1.439, 3.471], [1.096, 7.964, 5.507], [8.538, 8.153, 3.78], [3.199, 9.314, 3.428], [5.72, 7.83, 10.055], [2.275, 5.657, 6.485], [2.681, 1.103, 8.127], [8.275, 0.028, 1.249], [7.899, 2.736, 2.111], [0.37, 9.739, 0.776], [1.685, 2.532, 5.243], [8.787, 7.792, 0.809], [6.045, 8.735, 4.912], [5.732, 9.521, 1.743], [5.629, 2.343, 9.177], [6.81, 2.408, 6.633], [8.408, 2.338, 8.735], [4.312, 9.428, 8.331], [4.24, 3.292, 6.91], [2.772, 6.311, 4.028], [7.9, 4.773, 7.456], [3.618, 7.922, 5.899], [1.245, 8.618, 8.365], [9.756, 6.691, 8.566], [9.735, 5.857, 5.5], [0.238, 6.917, 3.128], [8.827, 8.39, 6.462], [8.567, 0.936, 4.611], [8.049, 5.617, 2.351], [5.98, 4.789, 8.841], [6.733, 10.116, 7.142], [0.561, 2.306, 10.199], [2.902, 3.654, 3.008], [3.865, 0.31, 5.552]], "Si": [[4.884, 8.329, 1.079], [2.387, 6.941, 5.493], [4.926, 7.963, 8.589], [9.173, 9.316, 0.358]], "Y": [[8.506, 0.874, 7.094], [2.188, 3.617, 0.915], [7.197, 2.849, 4.462], [9.903, 1.486, 1.759], [1.76, 6.246, 8.936], [3.001, 1.368, 3.595], [7.775, 6.222, 9.3], [2.186, 7.647, 2.221], [7.255, 9.891, 3.414], [4.975, 1.12, 7.335], [4.603, 5.059, 2.822], [2.164, 3.042, 7.324], [2.267, 0.086, 10.045], [2.125, 9.783, 6.746]]}}, "run_times": ["a learned potential's quench at 7 K/ps in LAMMPS, 4 melts to a run, 4 runs (399 to 402 atoms): 4,035 to 4,088 s each on 4 vCPUs (AMD EPYC).", "a learned potential's quench of 6 small cells in LAMMPS (82 atoms): 194 s on 4 vCPUs (AMD EPYC).", "r²SCAN relaxation, 6 runs (79 to 82 atoms): 37 to 96 s each on 16 vCPUs (AMD EPYC).", "r²SCAN single point, 6 runs (79 to 82 atoms): 10 to 28 s each on 16 vCPUs (AMD EPYC, Intel Xeon).", "HSE06 single point, 6 runs (79 to 82 atoms): 23 to 27 s each on 16 vCPUs (AMD EPYC, Intel Xeon)."]}